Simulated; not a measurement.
{"material": "Pnma K₂SO₄(001) on I-42d CaGeN₂(100)", "family": "junctions of semiconductors and insulators", "design": {"substrate": "CaGeN2", "film": "K2SO4", "fit": 1}, "method": "One abrupt interface between two stoichiometric slabs in vacuum, at 0 K, with the film strained to the substrate. Indices are on the axes of each space group's standard setting. Each crystal was relaxed beforehand in r²SCAN+rVV10 in VASP. The learned potential PET-MAD ranked its faces and endings, and with D3 chose the arrangement, and but for magnetic metals and some other magnets set the film's thinning and inner displacements and each slab's far face, which DFT holds as they are. r²SCAN+rVV10 in our DFT code (PAW, 480 eV, dipole correction) relaxed up to 6 Å on each side of the interface, and the same atoms of each slab alone, for up to three pairs of endings. The values are those of the pair with the highest work of separation less the cost of its two cuts, which is the potential's less what the bare slabs gain in DFT. Band edges are those of the unstrained bulk crystals in HSE06, plus any spin–orbit shift from r²SCAN in VASP, lined up by the atoms' potentials in each slab's middle, and followed to the interface along any field there.", "check_against_measurements": {"summary": "The valence offsets were compared with published measurements on 103 pairs, whatever face was measured, and the conduction offsets on 40, many of them derived from measured gaps. They were 0.91 and 0.93 eV off (root mean square). Half of the valence offsets were within 0.38 eV, but 19 missed by over 1 eV, and the worst by 3.9 eV. Sorted afterwards, those with a face that is said to be made neutral by a partly filled plane, or with a warning of a field, did no better than predicting no change, and those with a gap of over 6 eV were about 1.2 eV off. The work and the dipole are unchecked. About a fifth of the library was added after this comparison: most of its magnets, ordered alloys and semimetals, every crystal of over 24 atoms, and those with Pr, Nd or a noble gas.", "properties": {"valence offset": {"bar": "missed, with a mean error in a change of 0.92 eV, against a bar of 0.35 and 1.76 for predicting no change", "least_change_taken_as_resolved": "0.95 eV"}, "conduction offset": {"bar": "missed, with a mean error in a change of 0.70 eV, against a bar of 0.35 and 1.42 for predicting no change", "least_change_taken_as_resolved": "0.95 eV"}}}, "warnings": ["Only those faces of K₂SO₄ that have small cells were tried, so it may have one of lower energy.", "Nothing tests how far the two crystals would react in time, or whether this interface could be grown. Other faces, endings or oxygen contents can give very different values."], "caution": "Some of these results are doubtful; see the notes after them.", "substrate": {"formula": "CaGeN2", "space_group": "I-42d", "lattice_lengths_A": [5.435, 5.435, 7.067], "face": "(100)", "cells_in_the_ending": 1, "outer_planes_before_relaxing": "N, N at 0.4 Å, Ca₂Ge₂ at 1.4 Å, N at 2.3 Å (the cut goes through a plane of N₂, and leaves it partly filled, with N)", "on_the_relaxed_bare_face": "each element's outermost atom lies at a depth of 0.0 Å for N, 0.5 Å for Ca and 0.9 Å for Ge", "hse06_gap_eV": 4.01, "r2scan_rvv10_gap_without_spin_orbit_coupling_eV": 3.28, "spin_orbit_coupling_included": true, "bare_ionisation_energy_eV": 6.2, "bare_electron_affinity_eV": 2.19}, "film": {"formula": "K2SO4", "space_group": "Pnma", "lattice_lengths_A": [7.375, 5.676, 9.922], "face": "(001)", "cells_in_the_ending": 1, "outer_planes_before_relaxing": "K, O₂ at 0.5 Å, KSO₂ at 1.2 Å, KSO₂ at 2.8 Å", "on_the_relaxed_bare_face": "each element's outermost atom lies at a depth of 0.0 Å for K, 0.5 Å for O and 1.1 Å for S", "note": "The lattice lengths are the unstrained crystal's, and the bare levels the strained film's.", "hse06_gap_eV": 7.58, "r2scan_rvv10_gap_without_spin_orbit_coupling_eV": 6.41, "spin_orbit_coupling_included": false, "bare_ionisation_energy_eV": 6.13, "bare_electron_affinity_eV": -1.45}, "fit": "1 cell of K₂SO₄(001) on 1 of CaGeN₂(100), with [010] along [010], in 38.4 Å² and 112 atoms; the film is strained by −4.2% and −4.2% in the plane and +3.7% along its normal", "values": {"valence_offset_eV": -2.53, "conduction_offset_eV": 1.05, "work_of_separation_J_per_m2": 0.82, "shortest_distance_across_A": 2.4, "interface_dipole_eV": -2.6, "alignment": "straddling (type I), with the lower conduction edge in CaGeN₂ and the higher valence edge in CaGeN₂"}, "standard_errors": {}, "definitions": {"valence_offset_eV": "The film's valence edge less the substrate's.", "conduction_offset_eV": "The film's conduction edge less the substrate's.", "work_of_separation_J_per_m2": "The energy to part the interface into two relaxed slabs, with the film still strained.", "shortest_distance_across_A": "The shortest distance between an atom of the substrate and one of the film.", "interface_dipole_eV": "How far joining raises the film's levels against the substrate's, from where a common vacuum level puts them."}, "search": ["the learned potential PET-MAD, with D3's dispersion, relaxed 32 placings of 2 pairs of endings, and has a work of separation of 0.94 J/m² for this one", "CaGeN₂ ends, before relaxing and in one cell of its face, in N, N at 0.4 Å, Ca₂Ge₂ at 1.4 Å, N at 2.3 Å (the cut goes through a plane of N₂, and leaves it partly filled, with N)", "K₂SO₄ ends, before relaxing and in one cell of its face, in K, O₂ at 0.5 Å, KSO₂ at 1.2 Å, KSO₂ at 2.8 Å"], "other_endings": ["in the same DFT with CaGeN₂ ending in N, N at 0.4 Å, Ca₂Ge₂ at 1.8 Å, N at 2.7 Å (the cut goes through a plane of N₂, and leaves it partly filled, with N), which ranks 0.42 J/m² behind: valence offset −1.74 eV, conduction offset +1.83 eV, dipole −0.96 eV and work of separation 0.52 J/m², with a bare ionisation energy of 5.35 eV for CaGeN₂ and O–Ca nearest across (its joined cell's furthest atom, of N, moved 2.19 Å; less sure, for states deep in a bare slab's gap, a rearranged joined cell and a rearranged bare slab)"], "bonding": "shortest distance across 2.40 Å (O–Ca, the film's atom first); contacts within 1.17 times their covalent radii and 0.7 Å of both atoms' shortest: O–Ca 7.8 per nm² at 2.40–2.76 Å, K–N 5.2 per nm² at 2.52–2.81 Å", "structure": {"cell_A": [[5.435, 0.0, 0.0], [0.0, 7.067, 0.0], [0.0, 0.0, 53.76]], "symbols": "N N Ca Ca Ge Ge N N N N Ca Ca Ge Ge N N N N Ca Ca Ge Ge N N N N Ca Ca Ge Ge N N N N Ca Ca Ge Ge N N N N Ca Ca Ge Ge N N N N Ca Ca Ge Ge N N K O O K O S O O S O K O O K K O O K O S O O S O K O O K K O O K O S O O S O K O O K K O O K O S O O S O K O O K", "substrate_atoms": 56, "positions_from_the_learned_potential_A": [[3.27, 0.06, 7.07], [1.67, 2.83, 7.09], [5.42, 0.14, 7.87], [2.94, 5.05, 7.81], [0.42, 3.28, 8.25], [2.79, 1.56, 7.91], [4.25, 2.61, 8.73], [0.99, 4.64, 9.29], [1.84, 1.24, 9.52], [4.08, 6.22, 9.77], [2.7, 3.45, 10.64], [5.4, 1.64, 10.81], [2.69, 0.03, 10.69], [5.4, 5.35, 10.72], [1.32, 6.24, 11.63], [3.62, 0.81, 12.12], [4.5, 4.35, 12.02], [1.36, 2.65, 12.5], [0.0, 0.0, 13.42], [2.72, 5.3, 13.42], [0.0, 3.53, 13.42], [2.72, 1.77, 13.42], [4.08, 2.65, 14.35], [0.93, 4.42, 14.78], [1.79, 0.88, 14.78], [4.08, 6.18, 15.21], [2.72, 3.53, 16.14], [0.0, 1.77, 16.14], [2.72, 0.0, 16.14], [0.0, 5.3, 16.14], [1.36, 6.18, 17.07], [3.65, 0.88, 17.5], [4.51, 4.42, 17.5], [1.36, 2.65, 17.93], [0.0, 0.0, 18.86], [2.72, 5.3, 18.86], [0.0, 3.53, 18.86], [2.72, 1.77, 18.86], [4.08, 2.65, 19.79], [0.95, 4.28, 20.31], [1.83, 0.73, 20.11], [4.12, 6.11, 20.67], [2.89, 3.69, 21.69], [0.19, 1.86, 21.45], [2.81, 0.05, 21.55], [0.11, 5.36, 21.61], [1.44, 6.26, 22.5], [3.7, 1.28, 22.63], [4.58, 4.62, 23.1], [1.6, 3.02, 23.64], [0.04, 0.1, 24.37], [2.68, 5.15, 24.72], [5.34, 3.35, 24.13], [2.83, 1.65, 24.26], [4.33, 2.37, 25.21], [2.17, 0.26, 25.12], [2.75, 3.43, 46.69], [1.24, 1.41, 46.19], [4.26, 1.41, 46.2], [0.03, 6.06, 45.5], [0.03, 3.46, 45.74], [0.03, 1.98, 45.58], [2.75, 5.63, 45.25], [0.03, 1.62, 44.13], [2.75, 5.21, 43.82], [2.75, 3.74, 43.71], [2.75, 1.21, 43.77], [1.55, 5.77, 43.16], [3.95, 5.77, 43.16], [0.03, 3.67, 42.56], [0.03, 0.14, 41.55], [1.55, 2.23, 40.97], [3.95, 2.24, 40.98], [2.75, 4.75, 40.42], [2.75, 0.22, 40.34], [2.75, 1.69, 40.3], [0.03, 5.0, 40.06], [2.75, 2.18, 38.89], [0.03, 5.49, 38.66], [0.04, 6.97, 38.61], [0.03, 2.44, 38.54], [1.23, 4.95, 37.98], [4.27, 4.96, 37.98], [2.75, 7.05, 37.41], [2.75, 3.52, 36.4], [1.23, 1.42, 35.83], [4.27, 1.42, 35.83], [0.03, 5.98, 35.28], [0.03, 3.43, 35.2], [0.03, 1.96, 35.15], [2.75, 5.72, 34.92], [0.03, 1.47, 33.75], [2.75, 5.23, 33.52], [2.75, 3.76, 33.47], [2.75, 1.21, 33.39], [1.55, 5.77, 32.84], [3.95, 5.77, 32.84], [0.05, 3.66, 32.43], [0.02, 0.16, 31.21], [1.44, 2.33, 30.6], [3.83, 2.33, 30.99], [2.7, 4.81, 29.96], [2.76, 0.34, 30.16], [2.75, 1.82, 30.12], [4.91, 4.82, 28.4], [2.96, 2.32, 28.74], [0.24, 5.56, 27.38], [0.46, 6.93, 27.9], [0.29, 2.42, 27.72], [1.53, 4.88, 27.09], [4.89, 5.63, 26.1], [3.12, 0.14, 27.47]], "relaxed_positions_A": [[3.27, 0.06, 7.07], [1.67, 2.83, 7.09], [5.42, 0.14, 7.87], [2.94, 5.05, 7.81], [0.42, 3.28, 8.25], [2.79, 1.56, 7.91], [4.25, 2.61, 8.73], [0.99, 4.64, 9.29], [1.84, 1.24, 9.52], [4.08, 6.22, 9.77], [2.7, 3.45, 10.64], [5.4, 1.64, 10.81], [2.69, 0.03, 10.69], [5.4, 5.35, 10.72], [1.32, 6.24, 11.63], [3.62, 0.81, 12.12], [4.5, 4.35, 12.02], [1.36, 2.65, 12.5], [0.0, 0.0, 13.42], [2.72, 5.3, 13.42], [0.0, 3.53, 13.42], [2.72, 1.77, 13.42], [4.08, 2.65, 14.35], [0.93, 4.42, 14.78], [1.79, 0.88, 14.78], [4.08, 6.18, 15.21], [2.72, 3.53, 16.14], [0.0, 1.77, 16.14], [2.72, 0.0, 16.14], [0.0, 5.3, 16.14], [1.36, 6.18, 17.07], [3.65, 0.88, 17.5], [4.51, 4.42, 17.5], [1.36, 2.65, 17.93], [0.0, 0.0, 18.86], [2.72, 5.3, 18.86], [0.0, 3.53, 18.86], [2.72, 1.77, 18.86], [4.08, 2.65, 19.79], [0.95, 4.28, 20.32], [1.83, 0.74, 20.12], [4.12, 6.12, 20.67], [2.88, 3.68, 21.68], [0.17, 1.85, 21.44], [2.8, 0.05, 21.55], [0.11, 5.36, 21.61], [1.45, 6.25, 22.51], [3.68, 1.28, 22.64], [4.56, 4.64, 23.11], [1.58, 3.02, 23.66], [0.02, 0.11, 24.35], [2.65, 5.17, 24.68], [5.31, 3.36, 24.13], [2.81, 1.65, 24.28], [4.31, 2.37, 25.21], [2.13, 0.28, 25.16], [2.79, 3.46, 46.7], [1.28, 1.44, 46.21], [4.3, 1.43, 46.22], [0.07, 6.09, 45.51], [0.06, 3.49, 45.75], [0.07, 2.01, 45.59], [2.78, 5.65, 45.26], [0.06, 1.64, 44.14], [2.78, 5.24, 43.84], [2.78, 3.77, 43.72], [2.79, 1.23, 43.78], [1.58, 5.8, 43.17], [3.99, 5.8, 43.18], [0.07, 3.7, 42.57], [0.07, 0.17, 41.57], [1.59, 2.26, 40.99], [3.98, 2.26, 40.99], [2.79, 4.77, 40.43], [2.79, 0.25, 40.36], [2.79, 1.72, 40.31], [0.07, 5.03, 40.08], [2.79, 2.21, 38.91], [0.07, 5.52, 38.68], [0.07, 6.99, 38.63], [0.07, 2.47, 38.55], [1.27, 4.98, 38.0], [4.31, 4.98, 38.0], [2.79, 7.08, 37.43], [2.79, 3.55, 36.41], [1.27, 1.45, 35.84], [4.31, 1.45, 35.85], [0.07, 6.0, 35.29], [0.07, 3.46, 35.22], [0.07, 1.99, 35.17], [2.79, 5.75, 34.93], [0.07, 1.5, 33.76], [2.79, 5.25, 33.53], [2.79, 3.78, 33.48], [2.79, 1.24, 33.41], [1.59, 5.79, 32.85], [3.98, 5.79, 32.85], [0.08, 3.68, 32.39], [0.06, 0.12, 31.12], [1.49, 2.3, 30.66], [3.88, 2.3, 31.01], [2.71, 4.81, 29.8], [2.8, 0.32, 30.18], [2.8, 1.81, 30.15], [5.0, 4.76, 28.41], [2.99, 2.32, 28.78], [0.31, 5.56, 27.42], [0.53, 6.9, 28.0], [0.4, 2.39, 27.57], [1.6, 4.9, 27.08], [4.93, 5.67, 26.15], [3.18, 0.18, 27.45]], "largest_force_eV_per_A": 0.074}, "notes_on_the_results": {"warnings": ["Alone, the slab of CaGeN₂ has states deep in its gap, as a face that isn't fully reconstructed does. Its bare levels, the dipole and the work may therefore be far from a real surface's, and so may the line-up where the crystals hardly bond.", "In the slab of K₂SO₄, the elements' potentials have shifted from the bulk's by amounts that differ by 0.28 eV, and their mean places its edges.", "The joined cell has rearranged, moving an atom of O in K₂SO₄ by 1.8 Å, and another search could end elsewhere."]}, "run_times": ["structure search with the learned potential PET-MAD and D3 (112 atoms): 416 s on 16 vCPUs (AMD EPYC).", "r²SCAN+rVV10 potentials and edges of a bulk crystal in our DFT code, 2 runs (8 to 28 atoms): 5 to 11 s each on 16 vCPUs (AMD EPYC).", "HSE06 band edges of a bulk crystal in our DFT code (8 atoms): 9 s on 16 vCPUs (Intel Xeon).", "HSE06 band edges of a bulk crystal in our DFT code (28 atoms): 6 s on 60 vCPUs (AMD EPYC).", "r²SCAN+rVV10 relaxation of a slab in our DFT code, 4 runs (56 to 112 atoms): 25 to 271 s each on 16 vCPUs (AMD EPYC, Intel Xeon).", "r²SCAN+rVV10 single point of a slab in our DFT code, 5 runs (56 to 112 atoms): 24 to 326 s each on 16 vCPUs (AMD EPYC, Intel Xeon).", "r²SCAN+rVV10 relaxation of a slab in our DFT code (112 atoms): 576 s on 16 vCPUs (AMD EPYC)."]}